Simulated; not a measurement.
{"formula": "RbCaSbS4", "space_group": "P2_1/m", "property": "orbital make-up of the electronic states", "method": {"name": "r²SCAN+rVV10, with Löwdin's projections of the states", "program": "our DFT code", "known_error": "In our tests on 61 crystals, our DFT code and VASP agreed within 0.05 eV on a centre and 1 point on a share nine times in ten, but another choice of orbitals often changes a share by 10 to 60% of itself, and typically moves a centre by 0.1 eV, or by 0.3 for an early metal's d and 0.7 for a metal's p."}, "notes": ["Our DFT code projects the states on free atoms' orbitals, made orthogonal by Löwdin's method, and our own script averages over energy, so counts and shares are approximate.", "A shell's centre is the mean energy of the middle 80% of its filled states, over all its element's atoms, and its marks are the means around their 10% and 90% points. Its count includes its share of the bonds, so a formally empty shell has one too.", "Energies are from the valence-band top, and states are counted down to −17 eV. A shell may have gaps between its marks, so its centre is a mean and needn't be a level. Weight in a distant band can pull a mark far out, and the centre too.", "The shares of the highest filled and the lowest empty state are means over any states that are degenerate with them. Those within 0.3 eV can differ, since a flatter band nearby can outweigh that state.", "The rest of the states lies in shells that aren't named, such as most elements' outer s, or in no orbital, as between the atoms. Most metals' empty p shells aren't projected on, so their neighbours' counts and shares take in part of that weight.", "The empty d shell of Ca is projected on for the shares, and not for the counts.", "The d shell of Ca is wide enough to take in part of the neighbours' states, so its weight in the filled states can be too high.", "These states are calculated without spin–orbit coupling, which would split Rb 4p and Sb 5p.", "The remaining notes are on the crystal's structure and ground state.", "The gap in r²SCAN+rVV10 is typically 20 to 30% too narrow, by our tests."], "structure": {"cell": {"a": 6.799, "b": 6.908, "c": 8.891, "beta": 107.49}, "sites": [["Rb", "2e", 0.247, 0.25, 0.4419], ["Ca", "2e", 0.2722, 0.25, 0.9459], ["Sb", "2e", 0.7258, 0.25, 0.8277], ["S", "2e", 0.9428, 0.25, 0.0849], ["S", "2e", 0.9253, 0.25, 0.6571], ["S", "4f", 0.505, 0.49, 0.2125]], "relaxed_in": "r²SCAN+rVV10", "starting_structure": "a guess, made by putting other elements into a known structure and scaling its cell"}, "values": {"filled_shells": {"Rb 4p": {"electrons_per_atom": 6.0, "centre_eV": -10.02, "lower_mark_eV": -10.1, "upper_mark_eV": -10.0}, "Sb 5s": {"electrons_per_atom": 1.3, "centre_eV": -10.6, "lower_mark_eV": -13.9, "upper_mark_eV": -7.2}, "Sb 5p": {"electrons_per_atom": 2.5, "centre_eV": null, "lower_mark_eV": null, "upper_mark_eV": -3.2}, "S 3p": {"electrons_per_atom": 4.9, "centre_eV": -1.66, "lower_mark_eV": -4.2, "upper_mark_eV": -0.5}}, "shares_within_0.3_eV_of_the_valence_band_top_percent": {"S 3p": 96, "Ca 3d": 2, "the rest": 2}, "shares_within_0.3_eV_of_the_conduction_band_bottom_percent": {"S 3p": 54, "Sb 5s": 30, "Ca 3d": 5, "Sb 5p": 1, "the rest": 10}, "shares_of_the_highest_filled_state_percent": {"S 3p": 98, "Ca 3d": 1, "the rest": 2}, "shares_of_the_lowest_empty_state_percent": {"S 3p": 53, "Sb 5s": 31, "Ca 3d": 6, "the rest": 8}}, "ground_state": {"method": "r²SCAN+rVV10", "program": "our DFT code", "energy_above_hull_meV_per_atom": 44, "magnetic_order": "none"}, "notes_on_the_results": {"notes": ["Part of Sb 5p lies far down, among the s bands, which pull its lower mark down to −12.0 eV, and can pull its centre too, which comes out at −5.95 eV, so neither is given as a value.", "The highest energy at which Rb 4p holds most of the states is −9.94 eV, and the next band begins 2.35 eV above that."]}, "run_times": {"this_property": ["Our DFT code, r²SCAN+rVV10 single point with density of states, 2 runs (14 atoms, 48 k-points, 504-point k-mesh for the density of states): 66 to 67 s each on 16 vCPUs (Intel Xeon).", "Of these, the runs added for the analysis of the shells (methods run: r²SCAN+rVV10) used 18 vCPU-minutes.", "Of these, the runs added for the analysis of the band edges (methods run: r²SCAN+rVV10) used 18 vCPU-minutes.", "A calculation may also rest on runs that weren't added for it."]}}